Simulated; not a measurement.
{"solid": "MoI4", "about": "A crystal that was tested as a rival to conductors in their atomic layer deposition. It may be unstable, or no solid at these temperatures. It was relaxed from 3 structures of databases, of which the lowest goes on, with no shaking. At least one start is another compound's, with an element replaced. This structure is hypothetical. No other forms were searched, so this needn't be the lowest or the usual one.", "method": "Plane-wave PAW DFT, with no Hubbard U or spin–orbit coupling. rev-vdW-DF2 made the structures, and the other functionals are single points on those. Each energy had a search for lower electronic states, and is extrapolated to no smearing. optB88-vdW is close kin to rev-vdW-DF2, so their agreement shows little, and RPBE has no dispersion, which leaves layered and molecular crystals strained or unbound. Every functional's thermal terms come from rev-vdW-DF2's harmonic phonons (by phonopy), at a fixed volume, with no electronic, magnetic or configurational entropy. Melting, sublimation and other changes of phase are ignored.", "lab_check": "This sort of solid hasn't been checked against measurements here.", "formation_in_eV_an_atom": {"from": "solid Mo and I₂ as an ideal gas at 1 bar", "static_energy": {"rev-vdW-DF2": -0.481, "r²SCAN+rVV10": -0.564, "optB88-vdW": -0.551, "RPBE": -0.122}, "agreement_on_that": "The methods agree on the sign, and range over 0.44 eV an atom, or 103% of their mean.", "enthalpy_at_298_K": {"rev-vdW-DF2": -0.466, "r²SCAN+rVV10": -0.549, "optB88-vdW": -0.536, "RPBE": -0.106}, "free_energy_at_200_°C": {"rev-vdW-DF2": -0.157, "r²SCAN+rVV10": -0.24, "optB88-vdW": -0.227, "RPBE": 0.203}, "free_energy_at_300_°C": {"rev-vdW-DF2": -0.094, "r²SCAN+rVV10": -0.177, "optB88-vdW": -0.164, "RPBE": 0.265}, "free_energy_at_400_°C": {"rev-vdW-DF2": -0.032, "r²SCAN+rVV10": -0.115, "optB88-vdW": -0.102, "RPBE": 0.327}}, "in_rev-vdW-DF2": {"space_group": "Cmc2_1 (36)", "volume_in_Å³_an_atom": 34.39, "shortest_distances_in_Å": {"I–Mo": 2.684, "Mo–Mo": 2.997}, "structure": {"cell": {"a_Å": 7.577, "b_Å": 7.577, "c_Å": 14.182, "alpha": 90.0, "beta": 90.0, "gamma": 122.359}, "fractional_positions": "Mo 0.6710 0.9187 0.3769; Mo 0.3290 0.0813 0.8769; Mo 0.0813 0.3290 0.3769; Mo 0.9187 0.6710 0.8769; I 0.2523 0.2307 0.0363; I 0.2593 0.7407 0.4505; I 0.7693 0.7477 0.0363; I 0.5075 0.4925 0.8023; I 0.7365 0.2635 0.4645; I 0.7477 0.7693 0.5363; I 0.9985 0.5238 0.7175; I 0.9841 0.0159 0.7900; I 0.2635 0.7365 0.9645; I 0.4762 0.0015 0.7175; I 0.0015 0.4762 0.2175; I 0.5238 0.9985 0.2175; I 0.4925 0.5075 0.3023; I 0.0159 0.9841 0.2900; I 0.2307 0.2523 0.5363; I 0.7407 0.2593 0.9505"}, "other_forms": [{"space_group": "P2/c (13)", "higher_by_eV_an_atom": 0.027}, {"space_group": "P-31m (162)", "higher_by_eV_an_atom": 0.025}], "phonons": {"atoms_in_the_supercell": 60, "highest_in_cm⁻¹_with_no_LO–TO_splitting": 236, "zero_point_energy_in_eV_an_atom": 0.019, "entropy_at_298_K_in_J/K_a_mole_of_formula_units": 233.0}}, "moments_in_μB": {"rev-vdW-DF2": {"largest_on_an_atom": 0.85, "net_a_formula_unit": 0.0}, "r²SCAN+rVV10": {"largest_on_an_atom": 1.17, "net_a_formula_unit": 0.0}, "optB88-vdW": {"largest_on_an_atom": 0.91, "net_a_formula_unit": 0.0}, "RPBE": {"largest_on_an_atom": 1.0, "net_a_formula_unit": 0.0}}, "doubts": ["Only collinear magnetic orders that fit this cell were searched. Without a U these functionals describe such a salt's open d shells poorly."], "run_times": ["rev-vdW-DF2 relaxation of a crystal, 4 runs (20 to 30 atoms): 28 to 230 s each on 16 vCPUs (AMD EPYC, Intel Xeon).", "rev-vdW-DF2 single point, with a search for lower electronic states, 4 runs (20 to 30 atoms): 98 to 612 s each on 16 vCPUs (AMD EPYC, Intel Xeon).", "r²SCAN+rVV10 single point, with a search for lower electronic states (20 atoms): 591 s on 16 vCPUs (Intel Xeon).", "optB88-vdW single point, with a search for lower electronic states (20 atoms): 193 s on 16 vCPUs (AMD EPYC).", "RPBE single point, with a search for lower electronic states (20 atoms): 87 s on 16 vCPUs (AMD EPYC).", "rev-vdW-DF2 forces for phonopy's finite displacements, in the DFT code (60 atoms): 1,594 s on 16 vCPUs (AMD EPYC)."]}